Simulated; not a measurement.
{"formula": "Sr2Mo3As3", "space_group": "P-6m2", "property": "orbital make-up of the electronic states", "method": {"name": "r²SCAN, with Löwdin's projections of the states", "program": "our DFT code", "known_error": "In our tests on 61 crystals, our DFT code and VASP agreed within 0.05 eV on a centre and 1 point on a share nine times in ten, but another choice of orbitals often changes a share by 10 to 60% of itself, and typically moves a centre by 0.1 eV, or by 0.3 for an early metal's d and 0.7 for a metal's p."}, "notes": ["Our DFT code projects the states on free atoms' orbitals, made orthogonal by Löwdin's method, and our own script averages over energy, so counts and shares are approximate.", "A shell's centre is the mean energy of the middle 80% of its filled states, over all its element's atoms, and its marks are the means around their 10% and 90% points. Its count includes its share of the bonds, so a formally empty shell has one too.", "Energies are from the Fermi level, and states are counted down to −17 eV. A shell may have gaps between its marks, so its centre is a mean and needn't be a level. Weight in a distant band can pull a mark far out, and the centre too.", "Densities of states are of both spins, and are converged to about 5%, except beside narrow peaks and in dips. Those at the Fermi level are averaged over about 0.1 eV, so beside a steep edge they take in its tail.", "The rest of the states lies in shells that aren't named, such as most elements' outer s, or in no orbital, as between the atoms. Most metals' empty p shells aren't projected on, so their neighbours' counts and shares take in part of that weight.", "The empty d shell of Sr is projected on for the shares, and not for the counts.", "The d shell of Sr is wide enough to take in part of the neighbours' states, so its weight at the Fermi level can be too high."], "values": {"filled_shells": {"Mo 4d": {"electrons_per_atom": 5.2, "centre_eV": -2.85, "lower_mark_eV": -5.4, "upper_mark_eV": -1.1}, "As 4s": {"electrons_per_atom": 1.7, "centre_eV": -11.26, "lower_mark_eV": -11.7, "upper_mark_eV": -8.3}, "As 4p": {"electrons_per_atom": 4.2, "centre_eV": -3.12, "lower_mark_eV": -5.0, "upper_mark_eV": -1.3}}, "states_at_the_fermi_level_per_eV_per_atom": 0.12, "mean_states_per_eV_per_atom_in_ranges_from_the_fermi_level": {"−1.5 to 0 eV": 0.44, "−0.3 to 0 eV": 0.086, "0 to 0.3 eV": 0.22, "0 to 1.5 eV": 0.59}, "shares_at_the_fermi_level_percent": {"Mo 4d": 70, "Sr 4d": 17, "As 4p": 9, "the rest": 3}, "states_at_the_fermi_level_per_eV_per_atom_of_its_element": {"Sr 4d": 0.083, "Mo 4d": 0.23, "As 4s": 0.001, "As 4p": 0.031}}, "structure": {"cell": {"a": 9.675, "c": 4.468}, "sites": [["Sr", "1a", 0, 0, 0], ["Sr", "3k", 0.2026, 0.7974, 0.5], ["Mo", "3j", 0.7593, 0.2407, 0], ["Mo", "3k", 0.5755, 0.4245, 0.5], ["As", "3j", 0.4802, 0.5198, 0], ["As", "3k", 0.8536, 0.1464, 0.5]], "relaxed_in": "r²SCAN", "starting_structure": "a guess, made by putting other elements into another crystal's structure, and relaxing or resizing it with learned potentials"}, "ground_state": {"method": "r²SCAN", "program": "our DFT code", "energy_above_hull_meV_per_atom": 0, "magnetic_order": "none"}, "notes_on_the_results": {"notes": ["Within 1.5 eV of the Fermi level the density of states, per eV and atom and averaged over about 0.1 eV, is highest (1.14) at the lower end of that range. Within 1.5 eV of the Fermi level it is lowest (0.052) at −0.30 eV."]}, "run_times": {"this_property": ["Our DFT code, r²SCAN single point with density of states, 2 runs (16 atoms, 200 k-points, 960-point k-mesh for the density of states): 41 to 58 s each on 16 vCPUs (AMD EPYC).", "Of these, the runs added for the analysis of the shells (methods run: r²SCAN) used 11 vCPU-minutes.", "Of these, the runs added for the analysis of the Fermi level (methods run: r²SCAN) used 15 vCPU-minutes.", "A calculation may also rest on runs that weren't added for it."]}}